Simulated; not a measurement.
{"material": "Fm-3m Rh(110) on Cmc2₁ ZrGeTe₄(010)", "family": "metals on semiconductors and insulators", "design": {"substrate": "ZrGeTe4", "film": "Rh", "fit": 1}, "method": "One abrupt interface between two stoichiometric slabs in vacuum, at 0 K, with the film strained to the substrate. Indices are on the axes of each space group's standard setting. Each crystal was relaxed beforehand in r²SCAN+rVV10 in VASP. The learned potential PET-MAD ranked its faces and endings, and with D3 chose the arrangement, and but for magnetic metals and some other magnets set the film's thinning and inner displacements and each slab's far face, which DFT holds as they are. r²SCAN+rVV10 in our DFT code (PAW, 480 eV, dipole correction) relaxed up to 6 Å on each side of the interface, and the same atoms of each slab alone, for up to three pairs of endings. The values are those of the pair with the highest work of separation less the cost of its two cuts, which is the potential's less what the bare slabs gain in DFT. Band edges are those of the unstrained bulk crystals in HSE06, plus any spin–orbit shift from r²SCAN in VASP, lined up by the atoms' potentials in each slab's middle, and followed to the interface along any field there.", "check_against_measurements": {"summary": "The barriers were compared with published measurements on 249 pairs, whatever face was measured and with a pair's two barriers related by its measured gap, and were 0.45 eV off for electrons and 0.53 for holes (root mean square), with the largest misses on wide gaps. Their differences between two substrates under one metal beat predicting none, though for electrons only narrowly without the gaps of over 5 eV, but those between two metals on one substrate didn't: they were 0.44 eV off against 0.38, though 70% of those measured at 0.2 eV or more had the right sign. The works were compared with those of 62 pairs, mostly from liquid drops on ceramics or glass and then raised by 28% (the median by which the solid metals' calculated surface energies exceed their liquids' measured surface tensions), and were 0.76 J/m² too high on average, most of all on nitrides, SiC and diamond, and their differences were worse than predicting none (1.04 against 0.54 J/m²). The dipole is unchecked. Where two metals' barriers were calculated to differ by 0.65 eV or more, the measured difference was typically a third of that, so a ranking of metals is the calculation's, and may not hold in real contacts. The 25 electron barriers that were calculated at 0.6 eV or less, with 1.5 eV or more for holes, were 0.5 eV too low on average. About a fifth of the library was added after this comparison: most of its magnets, ordered alloys and semimetals, every crystal of over 24 atoms, and those with Pr, Nd or a noble gas. Eleven electron barriers with those metals, seven of them Cr's, were then 0.77 eV off, or 0.43 without Cr on BN, which was 2.2 eV too low. Three more were stopped unfinished.", "properties": {"electron barrier": {"bar": "missed, with an error in a change of substrate of 0.63 eV, against a bar of 0.40 and 1.31 for predicting no change", "least_change_taken_as_resolved": "0.65 eV"}, "hole barrier": {"bar": "missed, with an error in a change of substrate of 0.80 eV, against a bar of 0.40 and 1.71 for predicting no change", "least_change_taken_as_resolved": "0.8 eV"}}, "failed": {"a barrier's change between two metals on one substrate": "an error of 0.44 eV, against a bar of 0.40 and 0.38 for predicting no change", "work of separation": "an error in a change of 1.04 J/m², against a bar of 0.45 and 0.54 for predicting no change"}}, "known_limit": "Against measurements of liquid metals on crystals with a gap, this method's works of separation did worse than predicting no change. They are those of ideal, clean faces, and can be many times the measured ones, above all on diamond, SiC and nitrides. Our DFT code often warns that a k-mesh, which is shifted off Γ, lacks the crystal's symmetry. For 107 bulk crystals with that warning, the HSE06 gaps were within 0.1 eV of VASP's. Its effect on the slabs is untested.", "warnings": ["Spin–orbit coupling may close or invert ZrGeTe₄'s gap, which these edges don't allow for, so they may be out by a few tenths of an eV.", "Nothing tests how far the two crystals would react in time, or whether this interface could be grown. Other faces, endings or oxygen contents can give very different values."], "caution": "Some of these results are doubtful; see the notes after them.", "substrate": {"formula": "ZrGeTe4", "space_group": "Cmc2_1", "lattice_lengths_A": [3.995, 16.255, 11.091], "face": "(010)", "cells_in_the_ending": 1, "outer_planes_before_relaxing": "Te, Te at 1.3 Å, Te at 1.7 Å, Zr at 2.2 Å", "on_the_relaxed_bare_face": "each element's outermost atom lies at a depth of 0.0 Å for Te, 2.2 Å for Zr and 3.4 Å for Ge", "hse06_gap_eV": 0.64, "r2scan_rvv10_gap_without_spin_orbit_coupling_eV": 0.45, "spin_orbit_coupling_included": true, "bare_ionisation_energy_eV": 4.75, "bare_electron_affinity_eV": 4.12}, "film": {"formula": "Rh", "space_group": "Fm-3m", "lattice_lengths_A": [3.795, 3.795, 3.795], "face": "(110)", "cells_in_the_ending": 1, "outer_planes_before_relaxing": "Rh, Rh at 1.3 Å, Rh at 2.7 Å", "note": "The lattice lengths are the unstrained crystal's, and the bare levels the strained film's.", "bare_work_function_eV": 4.62}, "fit": "9 cells of Rh(110) on 2 of ZrGeTe₄(010), with [1-1-4] along [100], in 88.6 Å² and 153 atoms; the film is strained by −0.7% and −2.6% in the plane and +1.2% along its normal", "values": {"electron_barrier_eV": 0.23, "hole_barrier_eV": 0.41, "work_of_separation_J_per_m2": 1.92, "shortest_distance_across_A": 2.49, "interface_dipole_eV": 0.28}, "standard_errors": {}, "definitions": {"electron_barrier_eV": "The substrate's conduction edge less the Fermi level.", "hole_barrier_eV": "The Fermi level less the substrate's valence edge.", "work_of_separation_J_per_m2": "The energy to part the interface into two relaxed slabs, with the film still strained.", "shortest_distance_across_A": "The shortest distance between an atom of the substrate and one of the film.", "interface_dipole_eV": "How far joining raises the film's levels against the substrate's, from where a common vacuum level puts them."}, "search": ["the learned potential PET-MAD, with D3's dispersion, relaxed 32 placings, and has a work of separation of 1.82 J/m² for this one", "ZrGeTe₄ ends, before relaxing and in one cell of its face, in Te, Te at 1.3 Å, Te at 1.7 Å, Zr at 2.2 Å"], "other_endings": [], "bonding": "shortest distance across 2.49 Å (Rh–Te, the film's atom first); contacts within 1.17 times their covalent radii and 0.7 Å of both atoms' shortest: Rh–Te 26.0 per nm² at 2.49–2.99 Å, Rh–Zr 2.3 per nm² at 2.92–3.25 Å", "structure": {"cell_A": [[7.99, 0.0, 0.0], [0.0, 11.091, 0.0], [0.0, 0.0, 50.4]], "symbols": "Te Te Te Zr Te Ge Ge Te Zr Te Te Te Te Te Te Zr Te Ge Ge Te Zr Te Te Te Te Te Te Zr Te Ge Ge Te Zr Te Te Te Te Te Te Zr Te Ge Ge Te Zr Te Te Te Te Te Te Zr Te Ge Ge Te Zr Te Te Te Te Te Te Zr Te Ge Ge Te Zr Te Te Te Rh Rh Rh Rh Rh Rh Rh Rh Rh Rh Rh Rh Rh Rh Rh Rh Rh Rh Rh Rh Rh Rh Rh Rh Rh Rh Rh Rh Rh Rh Rh Rh Rh Rh Rh Rh Rh Rh Rh Rh Rh Rh Rh Rh Rh Rh Rh Rh Rh Rh Rh Rh Rh Rh Rh Rh Rh Rh Rh Rh Rh Rh Rh Rh Rh Rh Rh Rh Rh Rh Rh Rh Rh Rh Rh Rh Rh Rh Rh Rh Rh", "substrate_atoms": 72, "positions_from_the_learned_potential_A": [[4.0, 10.73, 7.6], [4.0, 2.08, 8.83], [1.99, 8.04, 9.19], [2.0, 0.02, 9.72], [2.0, 4.7, 10.84], [3.99, 7.69, 10.95], [2.0, 2.13, 11.64], [4.0, 10.26, 11.75], [4.0, 5.55, 12.86], [4.0, 2.52, 13.38], [2.0, 7.61, 13.71], [2.0, 5.22, 15.05], [2.0, 10.76, 15.64], [2.0, 2.07, 16.97], [0.0, 8.07, 17.3], [4.0, 0.01, 17.82], [0.0, 4.7, 18.96], [2.0, 7.66, 19.05], [0.0, 2.12, 19.76], [2.0, 10.24, 19.86], [2.0, 5.55, 20.99], [2.0, 2.52, 21.51], [4.0, 7.61, 21.84], [4.0, 5.22, 23.17], [4.0, 10.76, 23.77], [4.0, 2.07, 25.1], [2.0, 8.07, 25.43], [2.0, 0.0, 25.89], [1.82, 4.72, 27.16], [4.0, 7.76, 27.12], [2.1, 2.12, 27.91], [4.01, 10.26, 27.91], [3.79, 5.84, 29.03], [4.16, 1.2, 30.53], [2.71, 8.25, 30.56], [1.72, 4.92, 30.88], [0.01, 10.73, 7.6], [0.0, 2.08, 8.83], [5.99, 8.04, 9.19], [5.99, 0.02, 9.72], [5.99, 4.7, 10.84], [7.99, 7.69, 10.95], [5.99, 2.13, 11.64], [0.0, 10.26, 11.75], [7.99, 5.55, 12.86], [7.99, 2.52, 13.38], [5.99, 7.61, 13.71], [5.99, 5.22, 15.05], [5.99, 10.76, 15.64], [5.99, 2.07, 16.97], [4.0, 8.07, 17.3], [7.99, 0.01, 17.82], [4.0, 4.7, 18.96], [5.99, 7.66, 19.05], [4.0, 2.12, 19.76], [5.99, 10.24, 19.86], [5.99, 5.55, 20.99], [5.99, 2.52, 21.51], [7.99, 7.61, 21.84], [7.99, 5.22, 23.17], [7.99, 10.76, 23.77], [7.99, 2.07, 25.1], [5.99, 8.07, 25.43], [6.0, 0.01, 25.9], [5.7, 4.69, 27.07], [0.01, 7.73, 27.23], [5.75, 2.09, 27.88], [0.05, 10.3, 27.97], [7.66, 5.51, 29.08], [7.87, 2.4, 29.58], [6.51, 8.0, 30.22], [5.49, 4.46, 30.8], [2.19, 1.07, 42.8], [4.41, 1.68, 41.57], [3.08, 3.53, 40.2], [4.41, 1.68, 38.82], [2.19, 1.07, 37.52], [4.42, 1.68, 36.17], [2.18, 1.07, 34.81], [4.44, 1.64, 33.52], [2.12, 1.04, 32.13], [3.08, 3.53, 42.8], [5.3, 4.15, 41.57], [3.97, 6.0, 40.2], [5.3, 4.15, 38.82], [3.08, 3.53, 37.52], [5.29, 4.15, 36.19], [3.08, 3.51, 34.77], [5.3, 4.16, 33.55], [3.37, 3.34, 31.88], [6.63, 2.3, 42.8], [0.86, 2.91, 41.57], [7.52, 4.77, 40.2], [0.86, 2.92, 38.82], [6.63, 2.3, 37.52], [0.86, 2.92, 36.17], [6.63, 2.3, 34.78], [0.88, 2.9, 33.46], [6.68, 2.28, 32.0], [3.97, 6.0, 42.8], [6.19, 6.61, 41.57], [4.85, 8.46, 40.2], [6.18, 6.61, 38.82], [3.96, 6.0, 37.52], [6.18, 6.62, 36.17], [3.97, 6.01, 34.79], [6.18, 6.64, 33.46], [3.84, 6.08, 31.94], [7.52, 4.76, 42.8], [1.75, 5.38, 41.57], [0.41, 7.23, 40.2], [1.74, 5.38, 38.82], [7.51, 4.77, 37.52], [1.75, 5.38, 36.18], [7.52, 4.77, 34.84], [1.76, 5.38, 33.54], [7.54, 4.8, 32.2], [4.86, 8.46, 42.8], [7.07, 9.08, 41.57], [5.74, 10.93, 40.2], [7.07, 9.08, 38.82], [4.85, 8.46, 37.52], [7.07, 9.07, 36.16], [4.85, 8.47, 34.79], [7.08, 9.06, 33.43], [4.84, 8.47, 32.11], [0.42, 7.23, 42.8], [2.63, 7.84, 41.57], [1.3, 9.7, 40.2], [2.63, 7.85, 38.82], [0.41, 7.23, 37.52], [2.63, 7.84, 36.16], [0.41, 7.23, 34.77], [2.6, 7.86, 33.49], [0.47, 7.24, 31.77], [5.74, 10.92, 42.8], [7.96, 0.45, 41.57], [6.63, 2.3, 40.2], [7.96, 0.45, 38.82], [5.74, 10.93, 37.52], [7.95, 0.46, 36.16], [5.74, 10.9, 34.82], [7.93, 0.45, 33.44], [5.75, 10.92, 32.12], [1.3, 9.69, 42.8], [3.52, 10.31, 41.57], [2.19, 1.07, 40.2], [3.52, 10.31, 38.82], [1.3, 9.69, 37.52], [3.52, 10.31, 36.18], [1.3, 9.71, 34.82], [3.51, 10.31, 33.45], [1.26, 9.74, 32.16]], "relaxed_positions_A": [[4.0, 10.73, 7.6], [4.0, 2.08, 8.83], [1.99, 8.04, 9.19], [2.0, 0.02, 9.72], [2.0, 4.7, 10.84], [3.99, 7.69, 10.95], [2.0, 2.13, 11.64], [4.0, 10.26, 11.75], [4.0, 5.55, 12.86], [4.0, 2.52, 13.38], [2.0, 7.61, 13.71], [2.0, 5.22, 15.05], [2.0, 10.76, 15.64], [2.0, 2.07, 16.97], [0.0, 8.07, 17.3], [4.0, 0.01, 17.82], [0.0, 4.7, 18.96], [2.0, 7.66, 19.05], [0.0, 2.12, 19.76], [2.0, 10.24, 19.86], [2.0, 5.55, 20.99], [2.0, 2.52, 21.51], [4.0, 7.61, 21.84], [4.0, 5.22, 23.17], [4.0, 10.76, 23.77], [4.0, 2.07, 25.1], [2.0, 8.07, 25.43], [1.99, -0.01, 25.94], [1.91, 4.67, 27.3], [4.0, 7.75, 27.14], [2.88, 2.15, 27.81], [4.04, 10.28, 27.92], [3.87, 5.84, 29.13], [4.1, 1.02, 30.85], [2.7, 8.16, 30.72], [1.66, 4.8, 30.97], [0.01, 10.73, 7.6], [0.0, 2.08, 8.83], [5.99, 8.04, 9.19], [5.99, 0.02, 9.72], [5.99, 4.7, 10.84], [7.99, 7.69, 10.95], [5.99, 2.13, 11.64], [0.0, 10.26, 11.75], [7.99, 5.55, 12.86], [7.99, 2.52, 13.38], [5.99, 7.61, 13.71], [5.99, 5.22, 15.05], [5.99, 10.76, 15.64], [5.99, 2.07, 16.97], [4.0, 8.07, 17.3], [7.99, 0.01, 17.82], [4.0, 4.7, 18.96], [5.99, 7.66, 19.05], [4.0, 2.12, 19.76], [5.99, 10.24, 19.86], [5.99, 5.55, 20.99], [5.99, 2.52, 21.51], [7.99, 7.61, 21.84], [7.99, 5.22, 23.17], [7.99, 10.76, 23.77], [7.99, 2.07, 25.1], [5.99, 8.07, 25.43], [6.01, 0.02, 25.9], [5.75, 4.76, 27.07], [-0.0, 7.7, 27.25], [5.58, 2.14, 27.77], [0.05, 10.3, 27.97], [7.64, 5.41, 29.17], [7.61, 2.31, 29.62], [6.48, 7.94, 30.25], [5.43, 4.37, 30.96], [2.15, 0.98, 42.95], [4.37, 1.59, 41.72], [3.04, 3.44, 40.35], [4.37, 1.59, 38.97], [2.15, 0.98, 37.67], [4.38, 1.59, 36.3], [2.13, 0.98, 34.97], [4.39, 1.55, 33.66], [2.05, 0.95, 32.32], [3.04, 3.44, 42.95], [5.26, 4.06, 41.72], [3.93, 5.91, 40.35], [5.26, 4.06, 38.97], [3.04, 3.44, 37.67], [5.26, 4.06, 36.32], [3.06, 3.43, 34.93], [5.27, 4.07, 33.69], [3.3, 3.27, 32.05], [6.59, 2.21, 42.95], [0.82, 2.82, 41.72], [7.48, 4.68, 40.35], [0.82, 2.83, 38.97], [6.59, 2.21, 37.67], [0.82, 2.83, 36.3], [6.6, 2.21, 34.92], [0.82, 2.81, 33.59], [6.57, 2.21, 32.04], [3.93, 5.9, 42.95], [6.15, 6.52, 41.72], [4.82, 8.37, 40.35], [6.15, 6.52, 38.97], [3.93, 5.91, 37.67], [6.14, 6.53, 36.3], [3.91, 5.92, 34.93], [6.15, 6.54, 33.6], [3.76, 5.99, 32.05], [7.48, 4.67, 42.95], [1.71, 5.29, 41.72], [0.38, 7.14, 40.35], [1.71, 5.29, 38.97], [7.48, 4.67, 37.67], [1.72, 5.29, 36.31], [7.48, 4.68, 34.98], [1.7, 5.29, 33.67], [7.49, 4.72, 32.32], [4.82, 8.37, 42.95], [7.04, 8.99, 41.72], [5.7, 10.84, 40.35], [7.03, 8.99, 38.97], [4.81, 8.37, 37.67], [7.04, 8.98, 36.29], [4.82, 8.36, 34.93], [7.05, 8.95, 33.57], [4.86, 8.37, 32.21], [0.38, 7.14, 42.95], [2.6, 7.75, 41.72], [1.27, 9.6, 40.35], [2.59, 7.76, 38.97], [0.38, 7.14, 37.67], [2.59, 7.76, 36.29], [0.37, 7.13, 34.93], [2.56, 7.78, 33.63], [0.42, 7.14, 31.82], [5.71, 10.83, 42.95], [7.92, 0.36, 41.72], [6.59, 2.21, 40.35], [7.92, 0.36, 38.97], [5.7, 10.84, 37.67], [7.91, 0.36, 36.3], [5.7, 10.8, 34.98], [7.89, 0.38, 33.58], [5.74, 10.81, 32.32], [1.27, 9.6, 42.95], [3.48, 10.22, 41.72], [2.15, 0.98, 40.35], [3.48, 10.22, 38.97], [1.26, 9.6, 37.67], [3.48, 10.22, 36.3], [1.26, 9.62, 34.96], [3.48, 10.22, 33.58], [1.21, 9.63, 32.29]], "largest_force_eV_per_A": 0.032}, "notes_on_the_results": {"warnings": ["The joined cell has rearranged, moving an atom of Te in ZrGeTe₄ by 1.9 Å, and another search could end elsewhere.", "The crystals have begun to react or mix, and the values include that. These atoms have lost at least half of their shortest bonds to their own crystal, and are bonded to the other: 1 Te of ZrGeTe₄ (from Zr to Rh)."]}, "run_times": ["structure search with the learned potential PET-MAD and D3 (153 atoms): 413 s on 16 vCPUs (AMD EPYC).", "r²SCAN+rVV10 potentials and edges of a bulk crystal in our DFT code (12 atoms): 12 s on 16 vCPUs (AMD EPYC).", "HSE06 band edges of a bulk crystal in our DFT code (12 atoms): 29 s on 16 vCPUs (AMD EPYC).", "r²SCAN+rVV10 relaxation of a slab in our DFT code, 3 runs (72 to 153 atoms): 36 to 1,315 s each on 16 vCPUs (AMD EPYC).", "r²SCAN+rVV10 single point of a slab in our DFT code (153 atoms): 468 s on 60 vCPUs (Intel Xeon).", "r²SCAN+rVV10 single point of a slab in our DFT code, 2 runs (72 to 81 atoms): 45 to 108 s each on 16 vCPUs (AMD EPYC)."]}